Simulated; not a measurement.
{"subject": "Diffusion of Cl in place of Al, with one Al vacancy, along the (112)[1-10] symmetric tilt boundary of CuAl2 (θ phase)", "series": ["Vacancies, alone or with a guest, diffusing along the (112)[1-10] symmetric tilt boundary of CuAl2 (θ phase), in which the moving element changes", "Diffusion of Cl in place of Al, with one Al vacancy, along grain boundaries of CuAl2 (θ phase), in which the boundary changes"], "method": "Plane-wave PAW r²SCAN, at a cutoff of 450 eV, with no spin–orbit coupling, zero-point energy, tunnelling or entropy. The periodic cell has 138 sites and one defect, 9.8 Å from its images. Its size is fixed, as are the atoms at its second boundary, 12.1 Å away. The perfect crystal's cell has 96 sites, and meshes that are about as dense. A learned potential proposed the defect's forms and the hops between them, some of several atoms at once, within about 4.5 Å of the boundary. An optimiser of ours then relaxed on r²SCAN's forces the forms that might be lowest, and the forms and saddles of the lowest routes, aiming at 0.03 eV/Å, on 6 k-points and with a Gaussian smearing of 0.25 eV. Those runs had no spin. It passed by those of the host's hops that the potential, corrected by the case's DFT results, put about 0.3 eV or more under their route's top. Hops in which atoms pass from site to site in a ring round the cell, or that take an antisite about half its width from the rest of the defect, were left out. Each relaxed hop was traced from end to end, in steps that move no atom by more than about 1 Å, so a short one may have no points but its ends and its top. No frequencies were calculated. Each energy is a single point on 31 k-points, with a search for lower electronic states, extrapolated from a smearing of 0.15 eV. There the program solves a few k-points and interpolates to the rest, and the search's trials take a coarser mesh. The other methods are such single points on r²SCAN's deciding structures, on 31 k-points, scaled to their own volume of CuAl2: PBEsol (390 eV, lengths × 1.0011) and RPBE (390 eV, lengths × 1.0199). Lengths, charges and moments are r²SCAN's. A route is a chain of hops that carries Cl on without end, at least partly along the named direction, and its migration barrier is its highest point over that defect's lowest form. A guest and its vacancy or extra atom travel together, within about half the cell's width, so routes on which they part are left out. Of the host's atoms only Al was sent from site to site, so forms and routes with antisites weren't sought, though any that turned up count. They could raise or lower the barrier. Each migration barrier counts from the lowest state in its own cell, so where the boundary binds the mover it can have a higher one than the crystal and still carry more.", "known_errors": "In random cases without a gap, a second search, twice as hard and on another potential, changed the easiest direction's value by 0.03 eV on average (2% of the mean value), and by over 0.1 eV in 4 of 32, and the other direction's by 0.02 eV on average (1% of the mean value), and by over 0.1 eV in 3 of 32. In tests, mostly of metals' grain boundaries, a new search in a cell of about twice the area changed the easiest direction's value by 0.15 eV on average (8% of the mean value), and by over 0.1 eV in 7 of 12, and the other direction's by 0.13 eV on average (6% of the mean value), and by over 0.1 eV in 3 of 11. One ordered boundary or interface at 0 K isn't a real one, which is more disordered and has many routes. ", "lab_check": "Too few measurements could be compared to pass or fail our migration barriers in conducting compounds. The mean error of r²SCAN was 1.56 eV for 3 loosely measured activation energies of guests in films of TiN (205% of their size, with all of ours too high). Such measurements disagree widely, and a film may have open gaps between its grains.", "clean_boundary": {"method": "r²SCAN", "crystal": "θ phase", "disorientation_deg": 59.03, "energy_J_m2": 0.232, "excess_volume_A": 0.06, "roomiest_hole_radius_A": 2.33, "roomiest_hole_radius_in_the_bulk_A": 1.85, "repeat_in_coincidence_cells": 2, "found_by": "A search of 14,672 trials on interatomic potentials, ranked by the learned PET-MAD, varied the grains' slide, the boundary's number of atoms and its repeat, at the crystal's composition. r²SCAN relaxed the lowest candidates, and this is the lowest of those that ended soundly, or the simplest that ties with it."}, "doubts": ["At the boundary a lone Al vacancy's lowest form has antisites in r²SCAN. Those weren't sought systematically beside the guest, so the pair may be only metastable, and its values don't compare with that vacancy's.", "Some of these results are doubtful; see the notes after them."], "in_the_perfect_crystal": [{"defect": "Cl in place of Al, with one Al vacancy", "searched": {"PET-MAD": {"starts": 122, "forms": 29, "paths": 110}, "r²SCAN": {"forms": 3, "paths": 2}}, "forms": [{"form": "A", "Cl": {"neighbours_A": {"Al": [2.38, 2.38], "Cu": [2.5]}, "next_atom_beyond_those_A": 2.98, "Voronoi_volume_A3": 20.4, "from_the_nearest_Al_site_A": 1.57, "Bader_charge_e": -0.95}, "emptiest_Al_site_before_it_was_emptied": {"neighbours_A": {"Cu": [2.56, 2.56, 2.56, 2.56], "Al": [2.7, 2.85, 2.85, 3.07, 3.07, 3.07, 3.07, 3.19, 3.19, 3.19, 3.19]}, "next_atom_beyond_those_A": 4.24, "Voronoi_volume_A3": 15.6}, "nearest_atom_to_that_site_now_A": 1.58, "Cl_to_that_A": 1.58, "over_the_lowest_form_eV": {"r²SCAN": 0.0}}, {"form": "B", "Cl": {"neighbours_A": {"Al": [2.3, 2.43, 2.67], "Cu": [2.59]}, "next_atom_beyond_those_A": 3.03, "Voronoi_volume_A3": 18.9, "from_the_nearest_Al_site_A": 1.2}, "emptiest_Al_site_before_it_was_emptied": {"neighbours_A": {"Cu": [2.56, 2.56, 2.56, 2.56], "Al": [2.7, 2.85, 2.85, 3.07, 3.07, 3.07, 3.07, 3.19, 3.19, 3.19, 3.19]}, "next_atom_beyond_those_A": 4.24, "Voronoi_volume_A3": 15.6}, "nearest_atom_to_that_site_now_A": 2.57, "Cl_to_that_A": 2.75, "over_the_lowest_form_eV": {"r²SCAN": 0.82}}], "main_hops": [{"hop": 1, "between_forms": ["A", "B"], "atoms_that_move_A": [["Al", 2.72]], "Al_at_the_top": {"neighbours_A": {"Cl": [2.34], "Cu": [2.35, 2.41], "Al": [2.61, 2.61]}, "next_atom_beyond_those_A": 2.98, "Voronoi_volume_A3": 17.4}, "top_over_its_two_ends_eV": {"r²SCAN": [1.22, 0.4]}, "top_over_the_lowest_form_eV": {"r²SCAN": 1.22}}], "lowest_route_in_any_direction": {"hops_in_a_repeat": 8, "repeat_A": 4.8, "highest_hop": 1, "migration_barrier_eV": {"r²SCAN": 1.22, "PBEsol": 1.16, "RPBE": 1.1}}}], "at_the_boundary": [{"defect": "Cl in place of Al, with one Al vacancy", "searched": {"PET-MAD": {"starts": 732, "forms": 341, "paths": 368}, "r²SCAN": {"forms": 43, "paths": 22, "further_tops_looked_at": 12}}, "forms": [{"form": "A", "Cl": {"height_A": 1.02, "neighbours_A": {"Al": [2.27]}, "next_atom_beyond_those_A": 2.96, "Voronoi_volume_A3": 21.6, "from_the_nearest_Al_site_A": 1.09}, "emptiest_Al_site_before_it_was_emptied": {"height_A": 0.22, "neighbours_A": {"Cu": [2.43, 2.46, 2.49], "Al": [2.66, 2.68, 2.82, 2.92, 2.94, 2.96, 2.99, 3.01, 3.06]}, "next_atom_beyond_those_A": 3.76, "Voronoi_volume_A3": 14.9}, "nearest_atom_to_that_site_now_A": 1.74, "Cl_to_that_A": 1.74, "over_the_lowest_form_eV": {"r²SCAN": 0.0}}, {"form": "B", "Cl": {"height_A": 1.08, "neighbours_A": {"Al": [2.29]}, "next_atom_beyond_those_A": 2.87, "Voronoi_volume_A3": 20.7, "from_the_nearest_Al_site_A": 1.02}, "emptiest_Al_site_before_it_was_emptied": {"height_A": 0.22, "neighbours_A": {"Cu": [2.43, 2.46, 2.49], "Al": [2.66, 2.68, 2.82, 2.92, 2.94, 2.96, 2.99, 3.01, 3.06]}, "next_atom_beyond_those_A": 3.76, "Voronoi_volume_A3": 14.9}, "nearest_atom_to_that_site_now_A": 1.75, "Cl_to_that_A": 1.91, "host_atoms_well_off_their_sites": 1, "over_the_lowest_form_eV": {"r²SCAN": 0.02}}, {"form": "C", "Cl": {"height_A": 0.83, "neighbours_A": {"Al": [2.18, 2.44]}, "next_atom_beyond_those_A": 2.94, "Voronoi_volume_A3": 18.8, "from_the_nearest_Al_site_A": 1.12}, "antisites": ["Cu on Al, 2.6 Å from the empty site"], "atoms_between_sites": ["Al", "Cl"], "element_of_the_empty_site": "Cu", "emptiest_Al_site_before_it_was_emptied": {"height_A": 1.32, "neighbours_A": {"Cu": [2.51, 2.52, 2.56, 3.12], "Al": [2.72, 2.83, 2.91, 2.96, 3.01, 3.09, 3.09, 3.13]}, "next_atom_beyond_those_A": 3.21, "Voronoi_volume_A3": 16.2}, "nearest_atom_to_that_site_now_A": 0.62, "Cl_to_that_A": 3.4, "host_atoms_well_off_their_sites": 1, "over_the_lowest_form_eV": {"r²SCAN": 0.65}}, {"form": "D", "Cl": {"height_A": 1.29, "neighbours_A": {"Al": [2.26, 2.61], "Cu": [2.36]}, "next_atom_beyond_those_A": 3.12, "Voronoi_volume_A3": 20.3, "from_the_nearest_Al_site_A": 1.16}, "emptiest_Al_site_before_it_was_emptied": {"height_A": 2.22, "neighbours_A": {"Cu": [2.41, 2.44, 2.52, 2.61], "Al": [2.7, 2.75, 2.83, 2.9, 2.91, 2.92]}, "next_atom_beyond_those_A": 3.13, "Voronoi_volume_A3": 14.6}, "nearest_atom_to_that_site_now_A": 2.16, "Cl_to_that_A": 2.16, "over_the_lowest_form_eV": {"r²SCAN": 0.95}}, {"form": "E", "Cl": {"height_A": 0.97, "neighbours_A": {"Al": [2.32, 2.33]}, "next_atom_beyond_those_A": 2.87, "Voronoi_volume_A3": 18.3, "from_the_nearest_Al_site_A": 1.02}, "emptiest_Al_site_before_it_was_emptied": {"height_A": 0.2, "neighbours_A": {"Cu": [2.45, 2.46, 2.54], "Al": [2.72, 2.76, 2.81, 2.84, 2.84, 2.87, 2.9, 3.06]}, "next_atom_beyond_those_A": 3.19, "Voronoi_volume_A3": 14.9}, "nearest_atom_to_that_site_now_A": 2.11, "Cl_to_that_A": 3.94, "host_atoms_well_off_their_sites": 1, "over_the_lowest_form_eV": {"r²SCAN": 1.02}}, {"form": "F", "Cl": {"height_A": 0.74, "neighbours_A": {"Al": [2.29, 2.42]}, "next_atom_beyond_those_A": 2.97, "Voronoi_volume_A3": 20.3, "from_the_nearest_Al_site_A": 1.02}, "emptiest_Al_site_before_it_was_emptied": {"height_A": 1.04, "neighbours_A": {"Cu": [2.47, 2.62, 2.85], "Al": [2.66, 2.86, 2.87, 2.99, 3.03, 3.05, 3.15]}, "next_atom_beyond_those_A": 3.31, "Voronoi_volume_A3": 17.6}, "nearest_atom_to_that_site_now_A": 2.51, "Cl_to_that_A": 2.76, "host_atoms_well_off_their_sites": 1, "over_the_lowest_form_eV": {"r²SCAN": 1.02}}, {"form": "G", "Cl": {"height_A": 1.24, "neighbours_A": {"Cu": [2.3, 2.44], "Al": [2.35]}, "next_atom_beyond_those_A": 2.85, "Voronoi_volume_A3": 18.7, "from_the_nearest_Al_site_A": 0.98}, "emptiest_Al_site_before_it_was_emptied": {"height_A": 0.22, "neighbours_A": {"Cu": [2.43, 2.46, 2.49], "Al": [2.66, 2.68, 2.82, 2.92, 2.94, 2.96, 2.99, 3.01, 3.06]}, "next_atom_beyond_those_A": 3.76, "Voronoi_volume_A3": 14.9}, "nearest_atom_to_that_site_now_A": 1.84, "Cl_to_that_A": 2.06, "over_the_lowest_form_eV": {"r²SCAN": 1.12}}, {"form": "H", "Cl": {"height_A": 1.73, "neighbours_A": {"Al": [2.21], "Cu": [2.29]}, "next_atom_beyond_those_A": 2.98, "Voronoi_volume_A3": 19.0, "from_the_nearest_Al_site_A": 1.15}, "emptiest_Al_site_before_it_was_emptied": {"height_A": 2.05, "neighbours_A": {"Cu": [2.47, 2.52, 2.54, 2.92], "Al": [2.67, 2.72, 2.81, 2.83, 3.06, 3.09]}, "next_atom_beyond_those_A": 3.14, "Voronoi_volume_A3": 16.0}, "nearest_atom_to_that_site_now_A": 1.82, "Cl_to_that_A": 1.82, "host_atoms_well_off_their_sites": 2, "over_the_lowest_form_eV": {"r²SCAN": 1.5}}], "main_hops": [{"hop": 1, "between_forms": ["C", "G"], "atoms_that_move_A": [["Cl", 2.42], ["Cu", 2.32], ["Al", 1.02], ["Cu", 0.93]], "Cl_at_the_top": {"height_A": 0.95, "neighbours_A": {"Al": [2.23], "Cu": [2.28]}, "next_atom_beyond_those_A": 2.76, "Voronoi_volume_A3": 20.1}, "top_over_its_two_ends_eV": {"r²SCAN": [0.74, 0.27]}, "top_over_the_lowest_form_eV": {"r²SCAN": 1.39}}, {"hop": 2, "between_forms": ["one that isn't listed", "C"], "atoms_that_move_A": [["Al", 2.67], ["Al", 1.64], ["Al", 1.22], ["Al", 0.97]], "Al_at_the_top": {"height_A": 0.73, "neighbours_A": {"Cl": [2.16], "Cu": [2.32, 2.47], "Al": [2.53, 2.74]}, "next_atom_beyond_those_A": 2.88, "Voronoi_volume_A3": 15.7}, "top_over_the_lowest_form_eV": {"r²SCAN": 1.41}}, {"hop": 3, "between_forms": ["one that isn't listed", "one that isn't listed"], "atoms_that_move_A": [["Al", 3.64]], "Al_at_the_top": {"height_A": 1.98, "neighbours_A": {"Cl": [2.19], "Al": [2.5, 2.63, 2.73], "Cu": [2.61, 2.86]}, "next_atom_beyond_those_A": 3.0, "Voronoi_volume_A3": 17.0}, "top_over_the_lowest_form_eV": {"r²SCAN": 1.42}}, {"hop": 4, "between_forms": ["one that isn't listed", "one that isn't listed"], "atoms_that_move_A": [["Al", 3.34], ["Cu", 1.01]], "Al_at_the_top": {"height_A": 0.18, "neighbours_A": {"Cu": [2.34, 2.34, 2.49], "Al": [2.67, 2.82], "Cl": [2.91]}, "next_atom_beyond_those_A": 3.08, "Voronoi_volume_A3": 19.2}, "top_over_the_lowest_form_eV": {"r²SCAN": 1.42}}, {"hop": 5, "between_forms": ["E", "F"], "atoms_that_move_A": [["Al", 2.53]], "Al_at_the_top": {"height_A": 0.51, "neighbours_A": {"Cu": [2.36, 2.4, 2.75, 2.8], "Al": [2.62, 2.69]}, "next_atom_beyond_those_A": 3.13, "Voronoi_volume_A3": 19.3}, "top_over_its_two_ends_eV": {"r²SCAN": [0.44, 0.43]}, "top_over_the_lowest_form_eV": {"r²SCAN": 1.46}}, {"hop": 6, "between_forms": ["one that isn't listed", "one that isn't listed"], "atoms_that_move_A": [["Al", 2.81], ["Cl", 1.69], ["Cu", 1.19]], "Cl_at_the_top": {"height_A": 0.49, "neighbours_A": {"Al": [2.2, 2.46, 2.53]}, "next_atom_beyond_those_A": 3.08, "Voronoi_volume_A3": 19.2}, "top_over_the_lowest_form_eV": {"r²SCAN": 1.56}}, {"hop": 7, "between_forms": ["one that isn't listed", "one that isn't listed"], "atoms_that_move_A": [["Al", 1.86]], "Al_at_the_top": {"height_A": 0.8, "neighbours_A": {"Cl": [2.25], "Cu": [2.35], "Al": [2.57, 2.78, 2.81, 2.96]}, "next_atom_beyond_those_A": 3.32, "Voronoi_volume_A3": 18.3}, "top_over_the_lowest_form_eV": {"r²SCAN": 1.58}}, {"hop": 8, "between_forms": ["H", "one that isn't listed"], "atoms_that_move_A": [["Cu", 1.28]], "Cu_at_the_top": {"height_A": 0.36, "neighbours_A": {"Al": [2.39, 2.56, 2.64, 2.65, 2.71, 2.92], "Cu": [2.48, 2.7]}, "next_atom_beyond_those_A": 3.16, "Voronoi_volume_A3": 15.4}, "top_over_the_lowest_form_eV": {"r²SCAN": 1.62}}, {"hop": 9, "between_forms": ["H", "D"], "atoms_that_move_A": [["Cu", 1.48], ["Al", 1.44], ["Cl", 1.01]], "Cl_at_the_top": {"height_A": 1.77, "neighbours_A": {"Al": [2.18], "Cu": [2.28]}, "next_atom_beyond_those_A": 3.01, "Voronoi_volume_A3": 18.9}, "top_over_its_two_ends_eV": {"r²SCAN": [0.15, 0.69]}, "top_over_the_lowest_form_eV": {"r²SCAN": 1.64}}], "lowest_route_along_[1-10]": {"highest_hop": 9, "migration_barrier_eV": {"r²SCAN": 1.64, "PBEsol": 1.55, "RPBE": 1.43}}, "lowest_route_along_[11-1]": {"hops_in_a_repeat": 17, "repeat_A": {"[1-10]": 0.0, "[11-1]": 9.75}, "highest_hop": 5, "migration_barrier_eV": {"r²SCAN": 1.46, "PBEsol": 1.42, "RPBE": 1.29}}}], "result": {"in the perfect crystal": {"migration_barrier_eV": {"r²SCAN": 1.22, "PBEsol": 1.16, "RPBE": 1.1}}, "along [1-10]": {"migration_barrier_eV": {"r²SCAN": 1.64, "PBEsol": 1.55, "RPBE": 1.43}}, "along [11-1]": {"migration_barrier_eV": {"r²SCAN": 1.46, "PBEsol": 1.42, "RPBE": 1.29}}, "segregation_energy_eV_negative_if_bound": {"r²SCAN": -0.98, "PBEsol": -1.08, "RPBE": -0.96}, "easiest_top_over_the_lowest_state_in_the_perfect_crystal_eV": {"r²SCAN": 0.48, "PBEsol": 0.34, "RPBE": 0.33}, "easiest_direction_less_the_perfect_crystal_eV": {"r²SCAN": 0.24, "PBEsol": 0.27, "RPBE": 0.19}, "agreement": "The methods agree on the sign. In r²SCAN, PBEsol and RPBE the migration barrier is higher along the boundary. They span 0.08 eV, or 30% of the largest.", "with_the_segregation_energy_counted": {"about": "That difference plus the segregation energy is the change in the activation energy of the flux that this defect carries, while it's dilute and in equilibrium with the perfect crystal. A strongly bound one soon fills its sites, and then gains less. Another defect may carry more.", "easiest_direction_less_the_perfect_crystal_eV": {"r²SCAN": -0.75, "PBEsol": -0.82, "RPBE": -0.77}, "agreement": "The methods agree on the sign. In r²SCAN, PBEsol and RPBE that flux has a lower activation energy along the boundary. They span 0.07 eV, or 9% of the largest."}, "log10_rates": {"about": "The common logarithm of (kT/h) exp(−E/kT), per second, with that migration barrier as E. The prefactor is assumed, and entropies and correlation are left out, so it may be off by a few powers of ten. It's for a defect that is already there.", "at_100_C": {"easiest direction": {"r²SCAN": -6.8, "PBEsol": -6.3, "RPBE": -4.5, "spread": 2.3}, "perfect crystal": {"r²SCAN": -3.6, "PBEsol": -2.8, "RPBE": -2.0, "spread": 1.6}}, "at_400_C": {"easiest direction": {"r²SCAN": 2.2, "PBEsol": 2.5, "RPBE": 3.5, "spread": 1.3}, "perfect crystal": {"r²SCAN": 4.0, "PBEsol": 4.5, "RPBE": 4.9, "spread": 0.9}}}}, "structures": {"of": "Cl in place of Al, with one Al vacancy, at the boundary, relaxed in r²SCAN", "cell_A": [[8.4873, 4.8752, 0.0], [0.0, 9.7504, 0.0], [0.0, 0.0, 24.1337]], "boundary_at_z_A": 12.07, "symbols": "Cu Cu Cu Cu Cu Cu Cu Cu Cu Cu Cu Al Al Al Al Al Al Al Al Al Al Al Al Al Al Al Cu Cu Cu Cu Cu Cu Cu Cu Cu Cu Cu Cu Cu Cu Cu Cu Cu Cu Cu Cu Cu Cu Cu Cu Cu Cu Cu Cu Cu Cu Cu Cu Cu Cu Cu Al Al Al Al Al Al Al Al Al Al Al Al Al Al Al Al Al Al Al Al Al Al Al Al Al Al Al Al Al Al Al Al Al Al Al Al Al Al Al Al Al Al Al Al Al Al Al Al Al Al Al Al Al Al Al Al Al Al Al Al Al Al Al Al Al Al Al Al Al Al Al Al Al Al Al Cl", "lowest_form_A": [[2.21, 10.49, 0.03], [5.4, 8.66, 0.21], [7.33, 7.24, 1.54], [7.44, 12.09, 1.56], [3.24, 7.19, 1.64], [3.24, 2.31, 1.65], [5.28, 12.27, 22.18], [5.28, 7.36, 22.19], [1.08, 7.25, 22.24], [1.07, 2.35, 22.29], [2.49, 5.52, 24.07], [5.26, 6.21, 0.24], [5.37, 11.35, 0.3], [1.02, 3.48, 0.87], [1.04, 8.43, 1.06], [6.68, 4.68, 1.79], [3.84, 9.62, 1.83], [6.82, 9.65, 1.85], [3.94, 4.65, 1.85], [4.6, 9.84, 22.17], [7.44, 8.48, 22.81], [7.35, 13.24, 23.09], [3.24, 3.05, 23.46], [3.14, 7.98, 23.46], [8.26, 5.86, 23.91], [8.46, 10.73, 23.94], [7.46, 6.04, 3.74], [7.48, 10.93, 3.8], [3.23, 6.0, 3.82], [3.21, 10.89, 3.83], [7.48, 4.83, 5.84], [7.46, 9.72, 5.86], [3.23, 9.68, 5.89], [3.23, 4.81, 5.9], [7.51, 13.39, 7.98], [7.47, 8.5, 7.91], [3.19, 8.48, 8.0], [3.22, 3.6, 7.98], [3.26, 2.38, 10.08], [3.22, 7.26, 10.13], [7.32, 7.38, 10.1], [7.43, 12.22, 10.22], [5.96, 9.11, 11.97], [6.66, 3.94, 12.19], [3.14, 6.0, 12.34], [1.15, 7.43, 13.6], [1.02, 2.55, 13.74], [5.24, 7.44, 13.71], [5.25, 12.3, 13.73], [1.05, 8.58, 15.82], [1.0, 3.74, 15.88], [5.26, 8.62, 15.88], [5.26, 3.75, 15.89], [1.02, 9.79, 17.92], [1.01, 4.92, 17.95], [5.27, 4.94, 17.97], [5.24, 9.82, 17.97], [1.01, 1.24, 20.02], [1.0, 6.11, 20.02], [5.26, 6.15, 20.05], [5.26, 11.01, 20.07], [1.13, 5.88, 2.4], [1.08, 1.11, 2.41], [5.34, 12.13, 3.08], [5.33, 7.29, 3.1], [8.26, 13.32, 3.77], [8.25, 8.43, 3.79], [2.42, 3.53, 3.82], [2.44, 8.4, 3.83], [5.36, 4.74, 4.46], [5.34, 9.62, 4.46], [1.09, 1.22, 5.23], [1.11, 6.1, 5.22], [6.71, 7.26, 5.86], [6.7, 12.16, 5.88], [3.99, 7.25, 5.9], [3.99, 2.36, 5.9], [1.1, 8.45, 6.56], [1.1, 3.58, 6.52], [5.36, 4.87, 7.28], [5.34, 9.76, 7.29], [8.29, 10.98, 7.93], [8.24, 6.12, 7.93], [2.45, 10.94, 7.95], [2.46, 6.04, 8.0], [5.32, 7.21, 8.59], [5.38, 12.11, 8.61], [1.08, 8.47, 9.41], [1.08, 3.63, 9.34], [6.81, 9.86, 9.85], [6.65, 4.89, 9.88], [4.07, 9.68, 9.94], [3.82, 4.8, 10.09], [1.07, 6.1, 10.83], [5.24, 11.63, 11.39], [5.39, 6.63, 11.4], [0.06, 3.72, 11.83], [3.26, 8.43, 12.3], [3.05, 3.28, 12.37], [7.51, 11.17, 12.78], [7.44, 6.18, 13.24], [1.84, 9.97, 13.92], [4.81, 4.97, 13.77], [1.54, 5.0, 13.83], [4.58, 9.99, 13.91], [7.34, 8.8, 14.44], [7.44, 13.47, 14.51], [3.14, 2.51, 15.15], [3.16, 7.3, 15.13], [0.23, 1.32, 15.88], [0.24, 6.21, 15.86], [6.06, 11.1, 15.9], [6.04, 6.22, 15.88], [3.13, 9.9, 16.52], [3.14, 5.03, 16.54], [7.39, 13.41, 17.3], [7.37, 8.55, 17.29], [1.77, 7.35, 17.94], [1.78, 2.48, 17.95], [4.49, 7.37, 17.96], [4.49, 12.26, 17.96], [7.39, 6.2, 18.59], [7.38, 11.06, 18.6], [3.13, 9.73, 19.36], [3.14, 4.86, 19.37], [0.2, 3.61, 19.99], [0.22, 8.5, 20.0], [6.04, 3.68, 20.05], [6.03, 8.56, 20.06], [3.13, 7.39, 20.69], [3.13, 2.5, 20.69], [7.38, 5.94, 21.38], [7.39, 10.93, 21.4], [1.72, 4.75, 21.91], [1.76, 9.66, 21.92], [4.55, 4.93, 22.08], [1.12, 10.04, 11.05]], "top_of_the_easiest_route_A": [[2.21, 10.49, 0.03], [5.4, 8.66, 0.21], [7.33, 7.24, 1.54], [7.44, 12.09, 1.56], [3.24, 7.19, 1.64], [3.24, 2.31, 1.65], [5.28, 12.27, 22.18], [5.28, 7.36, 22.19], [1.08, 7.25, 22.24], [1.07, 2.35, 22.29], [2.49, 5.52, 24.07], [5.26, 6.21, 0.24], [5.37, 11.35, 0.3], [1.02, 3.48, 0.87], [1.04, 8.43, 1.06], [6.68, 4.68, 1.79], [3.84, 9.62, 1.83], [6.82, 9.65, 1.85], [3.94, 4.65, 1.85], [4.6, 9.84, 22.17], [7.44, 8.48, 22.81], [7.35, 13.24, 23.09], [3.24, 3.05, 23.46], [3.14, 7.98, 23.46], [8.26, 5.86, 23.91], [8.46, 10.73, 23.94], [7.44, 6.03, 3.73], [7.46, 10.92, 3.8], [3.21, 6.0, 3.8], [3.19, 10.9, 3.81], [7.43, 4.83, 5.82], [7.42, 9.71, 5.86], [3.18, 9.69, 5.87], [3.19, 4.8, 5.88], [7.41, 13.34, 7.91], [7.38, 8.5, 7.9], [3.15, 8.46, 7.91], [3.17, 3.59, 7.96], [3.09, 2.39, 10.16], [3.16, 7.29, 10.1], [7.34, 7.33, 10.05], [7.35, 12.21, 10.24], [6.8, 8.71, 12.19], [5.37, 3.82, 11.47], [3.05, 5.99, 12.25], [1.19, 7.32, 13.69], [1.2, 2.54, 13.87], [5.22, 7.43, 13.72], [5.31, 12.25, 13.69], [1.07, 8.57, 15.86], [1.08, 3.7, 15.96], [5.32, 8.59, 15.91], [5.36, 3.72, 15.87], [1.06, 9.78, 17.96], [1.07, 4.92, 17.99], [5.3, 4.92, 17.98], [5.29, 9.81, 18.0], [1.02, 1.23, 20.04], [1.03, 6.12, 20.04], [5.29, 6.14, 20.06], [5.28, 11.01, 20.08], [1.12, 5.88, 2.39], [1.07, 1.11, 2.4], [5.33, 12.12, 3.07], [5.31, 7.29, 3.09], [8.23, 13.32, 3.76], [8.23, 8.42, 3.78], [2.4, 3.53, 3.81], [2.41, 8.4, 3.8], [5.32, 4.73, 4.45], [5.31, 9.61, 4.46], [1.06, 1.21, 5.21], [1.08, 6.08, 5.21], [6.68, 7.26, 5.83], [6.64, 12.15, 5.85], [3.96, 7.24, 5.87], [3.94, 2.37, 5.89], [1.04, 8.43, 6.48], [1.05, 3.57, 6.48], [5.3, 4.87, 7.27], [5.28, 9.82, 7.3], [8.16, 10.98, 7.98], [8.21, 6.11, 7.9], [2.38, 10.96, 7.95], [2.36, 6.07, 7.92], [5.25, 7.24, 8.58], [5.28, 12.14, 8.75], [1.03, 8.63, 9.25], [1.02, 3.68, 9.21], [6.72, 9.74, 9.93], [6.66, 4.95, 9.77], [3.78, 9.71, 9.89], [3.73, 4.86, 9.99], [1.02, 5.98, 10.6], [0.72, 2.56, 11.56], [5.14, 11.14, 11.5], [0.42, 8.56, 11.77], [-3.13, 1.84, 11.38], [3.17, 8.47, 12.28], [3.16, 3.23, 12.47], [7.57, 11.04, 12.82], [1.95, 9.97, 14.02], [4.64, 5.0, 13.89], [1.76, 4.95, 13.98], [4.72, 9.86, 13.9], [7.47, 8.57, 14.52], [7.47, 13.2, 14.54], [3.27, 2.47, 15.25], [3.2, 7.33, 15.19], [0.27, 1.3, 15.93], [0.29, 6.15, 15.92], [6.1, 11.04, 15.92], [6.08, 6.21, 15.91], [3.19, 9.84, 16.59], [3.2, 4.99, 16.57], [7.44, 13.42, 17.32], [7.42, 8.55, 17.34], [1.82, 7.35, 17.97], [1.84, 2.45, 17.99], [4.54, 7.35, 17.98], [4.55, 12.25, 17.96], [7.42, 6.18, 18.6], [7.41, 11.07, 18.62], [3.16, 9.73, 19.39], [3.18, 4.86, 19.39], [0.22, 3.61, 20.02], [0.24, 8.49, 20.02], [6.07, 3.68, 20.07], [6.05, 8.56, 20.08], [3.15, 7.38, 20.7], [3.14, 2.5, 20.7], [7.4, 5.94, 21.38], [7.4, 10.93, 21.41], [1.73, 4.75, 21.93], [1.76, 9.65, 21.94], [4.56, 4.92, 22.08], [7.56, 5.15, 12.93]]}, "notes_on_the_results": {"doubts": ["For Cl in place of Al, with one Al vacancy, at the boundary: its route along [1-10] passes a form with an atom on another element's site, and such routes weren't sought systematically.", "For Cl in place of Al, with one Al vacancy, at the boundary: its route along [11-1] passes a form with an atom on another element's site, and such routes weren't sought systematically."]}, "run_times": ["search for forms and paths on the learned potential PET-MAD (137 atoms): 7,058 s on 16 vCPUs (AMD EPYC).", "r²SCAN relaxations of forms, paths and saddles in the DFT code, 18 runs (137 atoms): 16 to 169 s each on one H100.", "force constants on the learned potential PET-MAD, from which DFT's optimiser starts, 16 runs (137 atoms): 42 to 250 s each on 8 vCPUs (AMD EPYC, Intel Xeon).", "search for forms and paths on the learned potential PET-MAD, 15 runs (95 to 137 atoms): 3 to 1,594 s each on 8 vCPUs (AMD EPYC, Intel Xeon).", "r²SCAN relaxations of forms, paths and saddles in the DFT code, 6 runs (95 to 137 atoms): 151 to 542 s each on 8 vCPUs (AMD EPYC, AMD EPYC 9755).", "r²SCAN single point, with a search for lower electronic states, in the DFT code, 17 runs (137 atoms): 28 to 52 s each on one H100.", "PBEsol stresses of the perfect crystal, for its lattice, in the DFT code (6 atoms): 51 s on 16 vCPUs (AMD EPYC).", "PBEsol single point, with a search for lower electronic states, in the DFT code, 7 runs (137 to 138 atoms): 16 to 36 s each on one H100.", "RPBE stresses of the perfect crystal, for its lattice, in the DFT code (6 atoms): 49 s on 16 vCPUs (AMD EPYC).", "RPBE single point, with a search for lower electronic states, in the DFT code, 7 runs (137 to 138 atoms): 16 to 33 s each on one H100.", "r²SCAN single point, with a search for lower electronic states, in the DFT code (138 atoms): 25 s on one H200.", "r²SCAN single point, with a search for lower electronic states, in the DFT code, 4 runs (95 to 96 atoms): 247 to 498 s each on 8 vCPUs (AMD EPYC, AMD EPYC 9755).", "PBEsol single point, with a search for lower electronic states, in the DFT code, 3 runs (95 to 96 atoms): 148 to 193 s each on 8 vCPUs (AMD EPYC, AMD EPYC 9755).", "RPBE single point, with a search for lower electronic states, in the DFT code, 3 runs (95 to 96 atoms): 126 to 198 s each on 8 vCPUs (AMD EPYC, AMD EPYC 9755)."]}